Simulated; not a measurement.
{"series": "The size of Fe on a site of Hf in crystals with a gap, at the charge -1", "what_changes": "the host", "about": "These values are gathered from the members' own records, and the series may have further members that aren't given here. A pair of members is compared in the methods that have both. The methods disagree on it if two put it in opposite orders, each by more than any stated margin, and it's otherwise too close to tell if one is within that margin. Signs are counted likewise. A percentage is null where the mean size is within the margin. Agreement between methods doesn't show that they're right.", "quantities": [{"quantity": "the relaxation volume with the Fermi level tied to the valence band's edge, in Å³", "methods_and_checks": ["Plane-wave PAW DFT, from supercells' stresses, with each method on its own lattice. Against measurements, and as a share of their mean size, HSE06 missed the volumes of 12 dopants in Si, Ge, GaAs and diamond by 20% on average, the pressure shifts of 16 levels in Si, Ge, GaAs and InP by 19%, and the traceless dipoles of 6 defects in Si and diamond by 26%, with every clear sign right. Most of those levels' shifts are largely the band's own. No other host was checked, and so no oxide or nitride."], "members": [{"member": "monoclinic HfO2", "HSE06": -1.8, "DD-r²SCAN": -1.0, "r²SCAN": -1.1}, {"member": "polar Hf0.5Zr0.5O2 with its cations ordered", "HSE06": -0.7, "DD-r²SCAN": -0.8, "r²SCAN": -0.7}, {"member": "zircon-type HfSiO4", "HSE06": -2.6, "DD-r²SCAN": -2.9, "r²SCAN": -2.4}], "agreement": {"margin": 0.7, "all methods": {"on_each_member's_sign": {"agree": 2, "disagree": 0, "too_close_to_tell": 1}, "on_each_pair's_order": {"agree": 2, "disagree": 0, "too_close_to_tell": 1}}, "DD-r²SCAN against HSE06": {"on_each_member's_sign": {"agree": 2, "disagree": 0, "too_close_to_tell": 1}, "on_each_pair's_order": {"agree": 2, "disagree": 0, "too_close_to_tell": 1}, "mean_difference": 0.133, "mean_absolute_difference_as_percent_of_the_mean_size": 23.5, "mean_absolute_difference_in_changes_between_members_as_percent_of_their_mean_size": 57.9}, "r²SCAN against HSE06": {"on_each_member's_sign": {"agree": 2, "disagree": 0, "too_close_to_tell": 1}, "on_each_pair's_order": {"agree": 2, "disagree": 0, "too_close_to_tell": 1}, "mean_difference": 0.3, "mean_absolute_difference_as_percent_of_the_mean_size": 17.6, "mean_absolute_difference_in_changes_between_members_as_percent_of_their_mean_size": 36.8}}}]}